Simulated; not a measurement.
{"film": "amorphous In–Ga–Zn oxide (In:Ga:Zn = 1:1:2)", "defect": "an added N₂ molecule", "series": "N₂ molecules in amorphous In–Ga–Zn oxide (In:Ga:Zn = 1:1:2), from site to site", "method": "Plane-wave PAW DFT in our DFT code, at the one k-point (¼, ¼, ¼) and at the film's own fixed lattice. r²SCAN found the structures, with the middle of a smooth cutoff at 330 eV in the searches and then at 540 eV. HSE06, DD-PBE0 and HISS are single points at those structures, at 510 eV. DD-PBE0 has 1/ε∞ = 0.28 of exact exchange, by the film's calculated ε∞, and HISS is a double range-separated hybrid. An even number of electrons was relaxed without spin, and then tested for a lower magnetic state in r²SCAN, but not in the hybrids. \"HSE06, relaxed\" is no single point, but has each structure converged again in HSE06. At each charge DFT relaxed starting structures about the site. Where a first round of those gave a form of the wanted sort, with an even number of electrons, a learned potential proposed more. The lowest form of that sort was taken, which needn't be the lowest in the cell. Where hops were searched, it then settled, step by step, into any lower minimum that it reaches with its charge kept, either over less than 0.2 eV or, if that minimum is no hop away, by a way no higher than its lowest hop. The film wasn't annealed about it. Only whole, neutral N₂ was searched. The first starts lay within about 3.5 Å of the chosen O, and were followed wherever they relaxed to. No dispersion correction was added, which would lower a molecule's energy in the film. Its turning and rattling are treated as harmonic vibrations, which is crude in a wide void. A hop moves the defect by over 1.5 Å, or changes which anions are bonded to each other. It keeps its charge all the way, and in r²SCAN has a barrier back of at least 0.15 eV. Ways on which the charge leaves for a band weren't aimed at, and don't count. A hop may only cross the void that it's in, and leaving that can take several times as much, so the lowest doesn't show how mobile it is. It starts beside its cell's widest void, so the barriers to leaving that are probably higher than those between narrower places. A hop's barrier is r²SCAN's highest saddle over the start, with no zero-point energy or correction for images. Where it has several, those within 0.1 eV of that one were tested too, and some lower ones, as where its prefactor is large. Its rate adds the waiting time over any of them that lengthens the wait by a quarter or more in some method. An untested one may still be the slowest. A rate is along that one way, and counts no time in any minimum but the start. A hop's end may fall further. A single hop may be undone, so these aren't the activation energies of diffusion. Climbing-image nudged elastic bands (NEBs) ran towards the likeliest neighbouring minima. A saddle was sought at each hump, and any that converged was relaxed down both sides, until saddles, or NEBs with no hump, joined the two ends, or a few rounds had run. The lowest hops found are given, with each sort of end in turn. Rates are from harmonic transition-state theory with quantum modes and no thermal expansion, times Skodje and Truhlar's tunnelling factor for a parabolic barrier. A prefactor is one saddle's rate divided by exp(−barrier/kT), so it includes the zero-point energy, which the barrier leaves out. Every method's rate has r²SCAN's prefactor, in which any other mode within 15 cm⁻¹ of zero counts as 15. The modes are the whole cell's, at the lower cutoff. Structures and charges are r²SCAN's. A way that was still unjoined after a few rounds of NEBs was dropped, unless those put it under every joined hop, in which case more were run. In, Ga and Zn count as bonded to O, F or N within 2.65, 2.35 and 2.5 Å, and to Cl within 0.35 more. Two anions are bonded within 2.1 Å, or 2.3 with Cl. A metal's count of O leaves out an added O₂. Its bond to O is broken or made if it passes that length by 0.15 Å on both sides.", "film's_making": "The film is modelled by 8 cubic, periodic and stoichiometric cells of 162 atoms, with no surface and no hydrogen of their own. A learned potential cooled each from a melt, at 30 K/ps from 1,900 to 700 K, at no pressure. Most compositions were cooled more slowly, but those like this one then tend to crystallise. r²SCAN relaxed the cells to zero pressure, though a cube keeps a shear stress of about 1 GPa, and aged them: it put a vacancy (neutral, and +2) or a proton at each O, or a hydride beside each metal atom, relaxed, undid that and relaxed again, and kept any form that was over 0.04 eV lower with no O–O or metal–metal bond. A wider search can still find lower ones. A sputtered or ALD film isn't made so, and its structure may differ.", "known_errors": "At 14 sites of seven such defects in two compositions, r²SCAN's search was repeated with about twice the starts and paths. Two, of F and Cl in an O's place, found lower starts and hadn't ended. Of the others' 14 lowest barriers, eight stayed within 0.05 eV, and six fell, by 3 to 23%, so a lower hop is often missed. Converged again in cells four times as large, in r²SCAN at the lower cutoff, 13 barriers moved by 0.06 eV (root mean square; 4% of their mean), and one of them by about 20%. Another, which moves 26 atoms, didn't converge there. At the same structures, 94 r²SCAN barriers, none of them O₂'s, differed in VASP by 0.05 eV (root mean square; 4% of their mean), and the oxide ion's by 9%. Against the RPA at the same structures, 131 barriers of F, Cl, N₂ and the oxide ion differed by 8% in r²SCAN, 4% in HSE06, 5% in DD-PBE0 and 14% in HISS (root mean squares, over their mean of 1.3 eV). These defects' prefactors weren't tested, and nor was the harmonic approximation.", "lab_check": "We know of no measured barrier or rate that is surely this defect's, so these values are unchecked.", "cell": {"atoms": "In18 Ga18 Zn36 O90", "side_Å": 12.81, "film's_density_g/cm³": 5.67}, "site": "cell 1, site 152, an O that was chosen beside its cell's widest void", "charges": [{"charge": "0", "start": {"it_is": "an N₂ molecule", "bonds": ["N–N at 1.095 Å"], "its_anions": [{"atom": "N", "its_metals_(and_how_many_O_each_has)": "none", "Bader_charge_e": -0.03}, {"atom": "N", "its_metals_(and_how_many_O_each_has)": "none", "Bader_charge_e": -0.05}]}, "search": "24 relaxations at neighbouring places, 29 NEBs and 22 saddles, some of which may be the same", "hops": [{"hop": "N₂ moves to another place", "its_move_Å": 1.91, "saddles_on_the_way": 5, "film's_change": {"furthest_move": "N by 2.92 Å", "move_over_0.5_Å": "2 N, 6 O, 2 Zn, 1 In and 1 Ga", "bonds_broken": "2 In–O, 1 Ga–O and 5 Zn–O", "bonds_made": "2 In–O, 1 Ga–O and 4 Zn–O"}, "saddle": {"its_unstable_mode_moves_most": "O", "bonds": ["N–N at 1.095 Å"], "its_anions": [{"atom": "N", "its_metals_(and_how_many_O_each_has)": "Zn at 2.45 Å (4 O)", "Bader_charge_e": -0.06}, {"atom": "N", "its_metals_(and_how_many_O_each_has)": "none", "Bader_charge_e": -0.05}], "moving_O's_metals": "In at 2.01 Å (5 O), In at 2.01 Å (6 O), In at 2.20 Å (5 O)", "atoms_within_3.5_Å_of_the_moving_O_xyz": "O 0.00 0.00 0.00; In 1.20 0.66 1.47; In -1.27 -0.04 -1.56; In 0.99 -1.92 -0.42; O 1.38 -1.47 1.59; O 0.27 -1.34 -2.38; N -1.27 -0.69 2.34; O -0.38 2.59 1.37; O -1.94 -2.07 -0.88; Zn -2.22 1.38 1.45; O -2.73 1.41 -0.51; O -0.90 2.03 -2.43; N -0.57 -0.81 3.17; O 3.15 0.86 0.78", "imaginary_wavenumber_cm⁻¹": 56}, "end": {"it_is": "an N₂ molecule", "bonds": ["N–N at 1.095 Å"], "its_anions": [{"atom": "N", "its_metals_(and_how_many_O_each_has)": "none", "Bader_charge_e": -0.1}, {"atom": "N", "its_metals_(and_how_many_O_each_has)": "none", "Bader_charge_e": 0.01}]}, "end_over_the_start_eV": {"r²SCAN": 1.37, "HSE06": 1.43, "DD-PBE0": 1.46, "HISS": 1.56, "HSE06, relaxed": 1.41}, "barrier_eV": {"r²SCAN": 1.68, "HSE06": 1.76, "DD-PBE0": 1.78, "HISS": 1.86, "HSE06, relaxed": 1.74}, "barrier's_range_across_methods": {"eV": 0.18, "percent_of_their_mean": 10}, "zero-point_change_eV": -0.01, "rates": {"100 °C": {"prefactor_THz": 84.0, "log10_of_the_rate_per_second": {"r²SCAN": -8.8, "HSE06": -9.8, "DD-PBE0": -10.1, "HISS": -11.1, "HSE06, relaxed": -9.6}, "range_in_decades": 2.4}, "250 °C": {"prefactor_THz": 89.0, "log10_of_the_rate_per_second": {"r²SCAN": -2.2, "HSE06": -3.0, "DD-PBE0": -3.2, "HISS": -3.9, "HSE06, relaxed": -2.9}, "range_in_decades": 1.7}, "400 °C": {"prefactor_THz": 91.0, "log10_of_the_rate_per_second": {"r²SCAN": 1.4, "HSE06": 0.8, "DD-PBE0": 0.6, "HISS": 0.1, "HSE06, relaxed": 0.9}, "range_in_decades": 1.3}}}], "barriers_of_the_other_hops_that_were_found,_in_r²SCAN_at_the_lower_cutoff_eV": [2.17, 2.17, 3.1], "notes": ["While its hops were searched, it settled 0.13 eV under the first search's lowest form, in r²SCAN, and they start from there."]}], "note_on_the_runs": "A run of rough relaxations has up to four, with the time of all and the steps of the longest.", "run_times": ["rough r²SCAN relaxations of a search, in our DFT code, 6 runs (164 atoms): 586 to 846 s each on 4 vCPUs (AMD EPYC).", "rough r²SCAN bands, with their saddles and descents, in our DFT code, 29 runs (164 atoms): 208 to 9,725 s each on 4 vCPUs (AMD EPYC, AMD EPYC 9755, Intel Xeon).", "r²SCAN saddle search and single point, in our DFT code (164 atoms): 644 s on 8 vCPUs (Intel Xeon).", "single points in HSE06, DD-PBE0, HISS, with the search for lower states, in our DFT code, 2 runs (164 atoms): 38 to 39 s each on one H100.", "HSE06 saddle search and single point, in our DFT code (164 atoms): 38 s on one H100.", "r²SCAN relaxation and single point, in our DFT code (164 atoms): 275 s on 8 vCPUs (AMD EPYC 9755).", "HSE06 relaxation and single point, in our DFT code (164 atoms): 28 s on one H100.", "the whole cell's rough r²SCAN force constants, by finite differences, in our DFT code, 2 runs (164 atoms): 182 to 190 s each on one H100."]}